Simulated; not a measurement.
{"formula": "Ra2US6", "space_group": "P4_2/nmc", "property": "effective masses", "method": {"name": "r²SCAN+rVV10 without spin–orbit coupling or phonons, as the bare bands' conductivity masses, averaged over each edge's carriers at 300 K", "program": "The DFT code and BoltzTraP2 26.3.1"}, "notes": ["A carrier's mass is the harmonic mean over directions.", "The distance to the next band is the least at one k-point, among the states within 0.1 eV of the edge.", "The masses are averaged over magnetic domains.", "A density-of-states mass is that of one band with both spins which would hold as many carriers.", "The moments are held in their order, which a real crystal may have lost at 300 K. Another order, even of nearly the same energy, can halve or double a heavy mass.", "Values are capped at 50 mₑ. A heavier mass is only rough, and the interpolation's noise can make it far too light.", "In reality an actinide's 5f bands are much changed by spin–orbit coupling and by correlation, which are left out, so the figures for any edge that is made of them are only a rough guide.", "Coordinates of k are in the reciprocal axes of the conventional cell.", "The remaining notes are on the crystal's structure and ground state.", "Nearly all the compounds of Ra from which the hull is built are copies of like elements' compounds, so a missing competing phase is likelier than usual.", "A partly filled 5f shell has several states in r²SCAN, and a calculation can end in one that is up to 0.1 eV per atom above the lowest, with another gap and another ranking of the magnetic orders.", "The ground state's moments on uranium are the spins alone, without the orbital moments that spin–orbit coupling brings. The real moments on uranium, and their order, may be quite different, or they may vanish.", "r²SCAN puts the filled 5f levels of uranium too high and the empty ones too low, so the real gap may be much wider than r²SCAN's.", "With spin–orbit coupling a gap in r²SCAN+rVV10 is usually too narrow, so it needn't be nearer the real one than the gap without.", "r²SCAN+rVV10 can choose the wrong magnetic order, or give one to a crystal that really has none."], "caution": "Some of these results are doubtful; see the notes after them.", "values": {"electron_mass_mₑ": 7.1, "electron_masses_by_direction_mₑ": {"in the ab plane": 4.9, "along c": "over 50"}, "electron_density_of_states_mass_mₑ": 5.4, "effective_density_of_conduction_states_at_300_K_per_cm3": 3.2e+20, "conduction_bottom_at": "near k = (0.42, 0, 0.44)", "distance_to_the_next_conduction_band_of_its_spin_eV": 0.0, "distance_to_the_conduction_bottom_of_the_other_spin_eV": 0.26, "hole_mass_mₑ": 3.1, "hole_masses_by_direction_mₑ": {"in the ab plane": 2.1, "along c": "over 50"}, "hole_density_of_states_mass_mₑ": 3.3, "effective_density_of_valence_states_at_300_K_per_cm3": 1.5e+20, "valence_top_at": "Γ", "distance_to_the_next_valence_band_of_its_spin_eV": 0.0, "distance_to_the_valence_top_of_the_other_spin_eV": 0.95}, "structure": {"origin_choice": 2, "cell": {"a": 5.53, "c": 15.978}, "sites": [["Ra", "4c", 0.75, 0.25, 0.1163], ["U", "2a", 0.75, 0.25, 0.75], ["S", "4d", 0.25, 0.25, 0.2299], ["S", "8g", 0.25, 0.5623, 0.4143]], "relaxed_in": "r²SCAN+rVV10", "starting_structure": "a guess, made by putting other elements into another crystal's structure, with its cell estimated from like compounds, by learned potentials and a fit to DFT's volumes"}, "ground_state": {"method": "r²SCAN+rVV10", "program": "dft", "energy_above_hull_meV_per_atom": 0, "magnetic_order": "ferromagnetic", "kind_of_order_is_decided_in_this_method": false}, "notes_on_the_results": {"notes": ["Electrons, whose edge lies at a point near k = (0.42, 0, 0.44): 4.92 mₑ in the ab plane and 69 along c, with a harmonic mean of 7.13. Their density-of-states mass, that of one band with both spins which would hold as many carriers as all their valleys do, is 5.42 mₑ. At the edge's own wavevector, the next band of its spin lies 0.03 eV higher. Among the states within 0.1 eV of the edge, that vertical distance falls to zero. The other spin's edge lies about 0.26 eV higher.", "Holes, whose edge lies at Γ: 2.09 mₑ in the ab plane and 320 along c, with a harmonic mean of 3.13. Their density-of-states mass, that of one band with both spins which would hold as many carriers as all their valleys do, is 3.26 mₑ. At the edge's own wavevector, the next band of its spin lies 0.05 eV lower. Among the states within 0.1 eV of the edge, that vertical distance falls to zero. The other spin's edge lies about 0.95 eV lower.", "HSE06 puts the conduction bottom at X, so the electrons' masses may differ from these.", "The gap of these bands, 0.50 eV, is well under HSE06's, 2.06, so their edges may be other states than the real ones, or have other shapes.", "The remaining notes are on the crystal's structure and ground state.", "The magnetic order is undecided, since the lowest states are too close to rank with confidence.", "A distortion to a lower symmetry strains the crystal by up to 0.6% and shifts atoms by up to 0.02 Å, which is averaged out in the structure that is given."], "on_the_method": {"known_error": "We have no test on magnets or on bands as narrow as its electrons' and holes', whose masses depend strongly on the functional, and whose real carriers often hop as small polarons."}}, "run_times": {"this_property": ["r²SCAN+rVV10 single point with band energies, 6 runs (18 atoms, 100 k-points, spin-polarised): from 70 s (bands at 33 k-points) to 5.9 min (bands at 247 k-points) on 16 vCPUs (Intel Xeon), summing to 19 min.", "BoltzTraP2, band interpolation and Boltzmann transport (18 atoms, 12 bands, 429 irreducible k-points): 4 s on 4 vCPUs (Intel Xeon).", "Together these used 5.0 vCPU-hours."]}}